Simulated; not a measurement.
{"material": "Fm-3m Rh(111) on C2/c CaGa₄O₇(100)", "family": "metals on semiconductors and insulators", "design": {"substrate": "CaGa4O7", "film": "Rh", "fit": 1}, "method": "One abrupt interface between two stoichiometric slabs in vacuum, at 0 K, with the film strained to the substrate. Indices are on the axes of each space group's standard setting. Each crystal was relaxed beforehand in r²SCAN+rVV10 in VASP. The learned potential PET-MAD ranked its faces and endings, and with D3 chose the arrangement, and but for magnetic metals and some other magnets set the film's thinning and inner displacements and each slab's far face, which DFT holds as they are. r²SCAN+rVV10 in our DFT code (PAW, 480 eV, dipole correction) relaxed up to 6 Å on each side of the interface, and the same atoms of each slab alone, for up to three pairs of endings. The values are those of the pair with the highest work of separation less the cost of its two cuts, which is the potential's less what the bare slabs gain in DFT. Band edges are those of the unstrained bulk crystals in HSE06, plus any spin–orbit shift from r²SCAN in VASP, lined up by the atoms' potentials in each slab's middle, and followed to the interface along any field there.", "check_against_measurements": {"summary": "The barriers were compared with published measurements on 249 pairs, whatever face was measured and with a pair's two barriers related by its measured gap, and were 0.45 eV off for electrons and 0.53 for holes (root mean square), with the largest misses on wide gaps. Their differences between two substrates under one metal beat predicting none, though for electrons only narrowly without the gaps of over 5 eV, but those between two metals on one substrate didn't: they were 0.44 eV off against 0.38, though 70% of those measured at 0.2 eV or more had the right sign. The works were compared with those of 62 pairs, mostly from liquid drops on ceramics or glass and then raised by 28% (the median by which the solid metals' calculated surface energies exceed their liquids' measured surface tensions), and were 0.76 J/m² too high on average, most of all on nitrides, SiC and diamond, and their differences were worse than predicting none (1.04 against 0.54 J/m²). The dipole is unchecked. Where two metals' barriers were calculated to differ by 0.65 eV or more, the measured difference was typically a third of that, so a ranking of metals is the calculation's, and may not hold in real contacts. The 25 electron barriers that were calculated at 0.6 eV or less, with 1.5 eV or more for holes, were 0.5 eV too low on average. About a fifth of the library was added after this comparison: most of its magnets, ordered alloys and semimetals, every crystal of over 24 atoms, and those with Pr, Nd or a noble gas. Eleven electron barriers with those metals, seven of them Cr's, were then 0.77 eV off, or 0.43 without Cr on BN, which was 2.2 eV too low. Three more were stopped unfinished.", "properties": {"electron barrier": {"bar": "missed, with an error in a change of substrate of 0.63 eV, against a bar of 0.40 and 1.31 for predicting no change", "least_change_taken_as_resolved": "0.65 eV"}, "hole barrier": {"bar": "missed, with an error in a change of substrate of 0.80 eV, against a bar of 0.40 and 1.71 for predicting no change", "least_change_taken_as_resolved": "0.8 eV"}}, "failed": {"a barrier's change between two metals on one substrate": "an error of 0.44 eV, against a bar of 0.40 and 0.38 for predicting no change", "work of separation": "an error in a change of 1.04 J/m², against a bar of 0.45 and 0.54 for predicting no change"}}, "known_limit": "Against measurements of liquid metals on crystals with a gap, this method's works of separation did worse than predicting no change. They are those of ideal, clean faces, and can be many times the measured ones, above all on diamond, SiC and nitrides.", "warnings": ["Nothing tests how far the two crystals would react in time, or whether this interface could be grown. Other faces, endings or oxygen contents can give very different values."], "caution": "Some of these results are doubtful; see the notes after them.", "substrate": {"formula": "CaGa4O7", "space_group": "C2/c", "lattice_lengths_A": [13.099, 9.117, 5.619], "face": "(100)", "cells_in_the_ending": 1, "outer_planes_before_relaxing": "O₂, Ga₂ at 0.4 Å, Ga₂O₄ at 1.0 Å, Ca₂O₂ at 2.4 Å", "on_the_relaxed_bare_face": "each element's outermost atom lies at a depth of 0.0 Å for O, 0.7 Å for Ga and 2.3 Å for Ca", "hse06_gap_eV": 4.48, "r2scan_rvv10_gap_without_spin_orbit_coupling_eV": 3.27, "spin_orbit_coupling_included": true, "bare_ionisation_energy_eV": 8.28, "bare_electron_affinity_eV": 3.8}, "film": {"formula": "Rh", "space_group": "Fm-3m", "lattice_lengths_A": [3.795, 3.795, 3.795], "face": "(111)", "cells_in_the_ending": 1, "outer_planes_before_relaxing": "Rh, Rh at 2.2 Å", "note": "The lattice lengths are the unstrained crystal's, and the bare levels the strained film's.", "bare_work_function_eV": 5.19}, "fit": "8 cells of Rh(111) on 1 of CaGa₄O₇(100), with [10-1] along [001], in 51.2 Å² and 120 atoms; the film is strained by +4.7% and −1.9% in the plane and −0.6% along its normal", "values": {"electron_barrier_eV": 1.87, "hole_barrier_eV": 2.61, "work_of_separation_J_per_m2": 2.0, "shortest_distance_across_A": 2.04, "interface_dipole_eV": -0.48}, "standard_errors": {}, "definitions": {"electron_barrier_eV": "The substrate's conduction edge less the Fermi level.", "hole_barrier_eV": "The Fermi level less the substrate's valence edge.", "work_of_separation_J_per_m2": "The energy to part the interface into two relaxed slabs, with the film still strained.", "shortest_distance_across_A": "The shortest distance between an atom of the substrate and one of the film.", "interface_dipole_eV": "How far joining raises the film's levels against the substrate's, from where a common vacuum level puts them."}, "search": ["the learned potential PET-MAD, with D3's dispersion, relaxed 32 placings of 3 pairs of endings, and has a work of separation of 2.09 J/m² for this one", "CaGa₄O₇ ends, before relaxing and in one cell of its face, in O₂, Ga₂ at 0.4 Å, Ga₂O₄ at 1.0 Å, Ca₂O₂ at 2.4 Å"], "other_endings": ["in the same DFT with CaGa₄O₇ ending in Ca₂O₂, Ga₂O₄ at 1.5 Å, Ga₂ at 2.0 Å, O₂ at 2.4 Å, which ranks 0.76 J/m² behind: electron barrier 1.21 eV, hole barrier 3.27 eV, dipole +2.23 eV and work of separation 1.28 J/m², with a bare ionisation energy of 6.23 eV for CaGa₄O₇ and Rh–O nearest across (its joined cell's furthest atom, of Ca, moved 0.81 Å)"], "bonding": "shortest distance across 2.04 Å (Rh–O, the film's atom first); contacts within 1.17 times their covalent radii and 0.7 Å of both atoms' shortest: Rh–O 3.9 per nm² at 2.04–2.05 Å, Rh–Ga 11.7 per nm² at 2.65–2.80 Å", "structure": {"cell_A": [[5.619, 0.0, 0.0], [0.0, 9.117, 0.0], [0.0, 0.0, 43.2]], "symbols": "O O Ga Ga Ga Ga O O O O Ca Ca O O O O O O Ga Ga Ga Ga O O O O Ga Ga Ga Ga O O O O Ca Ca O O O O O O Ga Ga Ga Ga O O O O Ga Ga Ga Ga O O O O Ca Ca O O O O O O Ga Ga Ga Ga O O Rh Rh Rh Rh Rh Rh Rh Rh Rh Rh Rh Rh Rh Rh Rh Rh Rh Rh Rh Rh Rh Rh Rh Rh Rh Rh Rh Rh Rh Rh Rh Rh Rh Rh Rh Rh Rh Rh Rh Rh Rh Rh Rh Rh Rh Rh Rh Rh", "substrate_atoms": 72, "positions_from_the_learned_potential_A": [[2.09, 5.29, 6.55], [4.9, 3.83, 6.56], [0.72, 8.23, 7.25], [3.53, 0.88, 7.25], [0.45, 5.01, 7.22], [3.26, 4.1, 7.22], [2.48, 8.51, 7.37], [5.29, 0.6, 7.37], [5.39, 6.77, 7.42], [2.58, 2.34, 7.43], [0.81, 2.08, 8.89], [3.62, 7.04, 8.89], [0.5, 4.29, 8.98], [3.31, 4.82, 8.98], [4.61, 2.23, 10.26], [1.8, 6.89, 10.26], [2.04, 0.62, 10.27], [4.85, 8.5, 10.27], [4.15, 3.98, 10.36], [1.34, 5.13, 10.36], [3.77, 0.75, 10.9], [0.96, 8.36, 10.9], [2.46, 3.98, 11.31], [5.26, 5.14, 11.31], [3.73, 0.58, 12.77], [0.93, 8.54, 12.77], [2.35, 3.78, 13.18], [5.16, 5.34, 13.18], [2.08, 0.57, 13.68], [4.89, 8.54, 13.68], [4.07, 3.96, 13.76], [1.26, 5.16, 13.76], [1.49, 2.28, 13.76], [4.3, 6.84, 13.76], [2.53, 6.43, 15.2], [5.34, 2.69, 15.2], [2.53, 8.78, 15.2], [5.34, 0.34, 15.2], [0.76, 6.84, 16.64], [3.57, 2.28, 16.64], [3.8, 5.16, 16.65], [0.99, 3.96, 16.65], [0.17, 8.54, 16.73], [2.98, 0.57, 16.73], [5.53, 5.34, 17.23], [2.72, 3.78, 17.23], [4.14, 8.54, 17.64], [1.33, 0.58, 17.64], [5.41, 5.13, 19.09], [2.6, 3.99, 19.09], [4.05, 8.33, 19.51], [1.24, 0.79, 19.51], [3.76, 5.13, 20.0], [0.95, 3.99, 20.0], [0.15, 8.53, 20.09], [2.96, 0.59, 20.09], [3.2, 6.84, 20.1], [0.39, 2.28, 20.1], [4.26, 1.81, 21.56], [1.45, 7.32, 21.56], [4.28, 4.2, 21.5], [1.48, 4.92, 21.5], [2.46, 2.27, 22.95], [5.27, 6.85, 22.94], [0.01, 0.53, 22.99], [2.81, 8.59, 23.01], [1.88, 3.98, 23.02], [4.68, 5.15, 23.01], [1.69, 0.78, 23.73], [4.51, 8.34, 23.72], [0.24, 4.04, 23.93], [3.05, 5.08, 23.95], [3.19, 5.85, 36.65], [1.78, 5.12, 34.53], [1.79, 6.69, 32.38], [3.19, 5.96, 30.21], [1.77, 5.23, 28.03], [1.76, 6.81, 25.92], [1.79, 3.57, 36.65], [0.38, 2.84, 34.53], [0.38, 4.41, 32.38], [1.79, 3.67, 30.18], [0.37, 2.94, 28.05], [0.37, 4.49, 25.91], [0.38, 5.85, 36.65], [4.59, 5.12, 34.53], [4.6, 6.69, 32.38], [0.39, 5.96, 30.2], [4.61, 5.22, 28.06], [4.62, 6.81, 25.95], [4.6, 3.57, 36.65], [3.19, 2.84, 34.53], [3.19, 4.41, 32.38], [4.59, 3.68, 30.2], [3.21, 2.98, 28.03], [3.18, 4.53, 25.92], [3.19, 1.29, 36.65], [1.78, 0.57, 34.53], [1.79, 2.13, 32.38], [3.19, 1.39, 30.22], [1.79, 0.69, 28.07], [1.8, 2.23, 25.94], [1.79, 8.13, 36.65], [0.38, 7.4, 34.53], [0.38, 8.97, 32.38], [1.79, 8.24, 30.19], [0.4, 7.52, 28.04], [0.37, 9.08, 25.92], [0.38, 1.29, 36.65], [4.59, 0.57, 34.53], [4.6, 2.13, 32.38], [0.37, 1.39, 30.2], [4.57, 0.68, 28.05], [4.59, 2.21, 25.92], [4.6, 8.13, 36.65], [3.19, 7.4, 34.53], [3.19, 8.97, 32.38], [4.6, 8.23, 30.19], [3.19, 7.49, 28.05], [3.2, 9.06, 25.92]], "relaxed_positions_A": [[2.09, 5.29, 6.55], [4.9, 3.83, 6.56], [0.72, 8.23, 7.25], [3.53, 0.88, 7.25], [0.45, 5.01, 7.22], [3.26, 4.1, 7.22], [2.48, 8.51, 7.37], [5.29, 0.6, 7.37], [5.39, 6.77, 7.42], [2.58, 2.34, 7.43], [0.81, 2.08, 8.89], [3.62, 7.04, 8.89], [0.5, 4.29, 8.98], [3.31, 4.82, 8.98], [4.61, 2.23, 10.26], [1.8, 6.89, 10.26], [2.04, 0.62, 10.27], [4.85, 8.5, 10.27], [4.15, 3.98, 10.36], [1.34, 5.13, 10.36], [3.77, 0.75, 10.9], [0.96, 8.36, 10.9], [2.46, 3.98, 11.31], [5.26, 5.14, 11.31], [3.73, 0.58, 12.77], [0.93, 8.54, 12.77], [2.35, 3.78, 13.18], [5.16, 5.34, 13.18], [2.08, 0.57, 13.68], [4.89, 8.54, 13.68], [4.07, 3.96, 13.76], [1.26, 5.16, 13.76], [1.49, 2.28, 13.76], [4.3, 6.84, 13.76], [2.53, 6.43, 15.2], [5.34, 2.69, 15.2], [2.53, 8.78, 15.2], [5.34, 0.34, 15.2], [0.76, 6.84, 16.64], [3.57, 2.28, 16.64], [3.8, 5.16, 16.65], [0.99, 3.96, 16.65], [0.17, 8.54, 16.73], [2.98, 0.57, 16.73], [5.53, 5.34, 17.23], [2.72, 3.78, 17.23], [4.14, 8.54, 17.64], [1.33, 0.58, 17.64], [5.41, 5.13, 19.09], [2.6, 3.99, 19.09], [4.04, 8.33, 19.5], [1.23, 0.79, 19.5], [3.76, 5.13, 19.99], [0.95, 4.0, 19.99], [0.14, 8.54, 20.1], [2.95, 0.58, 20.1], [3.19, 6.84, 20.11], [0.39, 2.29, 20.1], [4.26, 1.8, 21.55], [1.45, 7.32, 21.55], [4.25, 4.19, 21.49], [1.45, 4.94, 21.49], [2.45, 2.27, 22.92], [5.26, 6.84, 22.93], [-0.01, 0.54, 22.98], [2.79, 8.58, 23.01], [1.88, 3.98, 22.99], [4.68, 5.14, 23.0], [1.68, 0.79, 23.71], [4.5, 8.33, 23.72], [0.25, 4.05, 23.93], [3.06, 5.06, 23.95], [3.2, 5.84, 36.66], [1.79, 5.12, 34.54], [1.79, 6.68, 32.4], [3.2, 5.96, 30.22], [1.78, 5.23, 28.04], [1.77, 6.79, 25.94], [1.79, 3.56, 36.66], [0.38, 2.84, 34.54], [0.39, 4.4, 32.4], [1.79, 3.67, 30.21], [0.38, 2.96, 28.06], [0.38, 4.48, 25.92], [0.39, 5.84, 36.66], [4.6, 5.12, 34.54], [4.6, 6.68, 32.4], [0.39, 5.96, 30.21], [4.6, 5.23, 28.06], [4.63, 6.8, 25.95], [4.6, 3.56, 36.66], [3.19, 2.84, 34.54], [3.2, 4.4, 32.4], [4.6, 3.68, 30.22], [3.21, 2.98, 28.05], [3.18, 4.52, 25.93], [3.2, 1.28, 36.66], [1.79, 0.56, 34.54], [1.79, 2.12, 32.4], [3.19, 1.39, 30.23], [1.79, 0.69, 28.07], [1.82, 2.21, 25.94], [1.79, 8.12, 36.66], [0.38, 7.4, 34.54], [0.39, 8.96, 32.4], [1.79, 8.24, 30.2], [0.39, 7.52, 28.06], [0.38, 9.07, 25.91], [0.39, 1.28, 36.66], [4.6, 0.56, 34.54], [4.6, 2.12, 32.4], [0.38, 1.4, 30.22], [4.58, 0.69, 28.06], [4.59, 2.21, 25.94], [4.6, 8.12, 36.66], [3.19, 7.4, 34.54], [3.2, 8.96, 32.4], [4.6, 8.23, 30.2], [3.2, 7.51, 28.06], [3.19, 9.05, 25.9]], "largest_force_eV_per_A": 0.059}, "notes_on_the_results": {"warnings": ["The slab of CaGa₄O₇ carries a field, by which its levels are put 0.20 eV lower at the interface than in its middle. The values are less sure for that."]}, "run_times": ["structure search with the learned potential PET-MAD and D3 (120 atoms): 427 s on 16 vCPUs (AMD EPYC).", "r²SCAN+rVV10 potentials and edges of a bulk crystal in our DFT code (24 atoms): 10 s on 16 vCPUs (AMD EPYC).", "HSE06 band edges of a bulk crystal in our DFT code (24 atoms): 11 s on 60 vCPUs (AMD EPYC).", "r²SCAN+rVV10 relaxation of a slab in our DFT code, 5 runs (48 to 120 atoms): 41 to 348 s each on 16 vCPUs (AMD EPYC, Intel Xeon).", "r²SCAN+rVV10 single point of a slab in our DFT code, 5 runs (48 to 120 atoms): 76 to 492 s each on 16 vCPUs (AMD EPYC, Intel Xeon)."]}